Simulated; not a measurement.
{"series": "Single impacts of He on bare W(100), along the normal, aimed at point 28 of an evenly scattered sequence", "what_changes": "the impact's energy", "about": "These values are gathered from the members' own records, and the series may have further members that aren't given here. A pair of members is compared in the methods that have both. The methods disagree on it if two put it in opposite orders, each by more than any stated margin, and it's otherwise too close to tell if one is within that margin. Signs are counted likewise. A percentage is null where the mean size is within the margin. Agreement between methods doesn't show that they're right.", "quantities": [{"quantity": "the share of its energy that the projectile takes away, in %", "methods_and_checks": ["Each value is from one trajectory of a neutral atom into a slab at rest, by Born–Oppenheimer dynamics in VASP in the functional that is named. In r²SCAN this method passed our check against measured scattering and trapping of noble gases on Pt and W, which doesn't test damage or sputtering. The periodic cells are small, which can change what leaves and the damage. Such cells were tested against much larger ones with Ar, on a learned potential. Where either cell lost an atom off its top, both lost as many in about 70%. The counts of broken bonds differed by 28% of their mean. Bonds are judged by distance."], "members": [{"member": "8 eV", "note": "In r²SCAN: The He is reflected, and keeps 7.66 eV (95.7% of its energy). Nothing else leaves within 113 fs. No bond is left broken or new.", "r²SCAN": 95.7}, {"member": "15 eV", "note": "In r²SCAN: The He is reflected, and keeps 14.41 eV (96.0% of its energy). Nothing else leaves within 110 fs. No bond is left broken or new.", "r²SCAN": 96.0}, {"member": "25 eV", "note": "In r²SCAN: The He is reflected, and keeps 23.93 eV (95.7% of its energy). Nothing else leaves within 101 fs. No bond is left broken or new.", "r²SCAN": 95.7}]}, {"quantity": "the projectile's greatest depth beneath the host's highest atom, in Å", "methods_and_checks": ["Each value is from one trajectory of a neutral atom into a slab at rest, by Born–Oppenheimer dynamics in VASP in the functional that is named. In r²SCAN this method passed our check against measured scattering and trapping of noble gases on Pt and W, which doesn't test damage or sputtering."], "members": [{"member": "8 eV", "r²SCAN": -0.98}, {"member": "15 eV", "r²SCAN": -0.77}, {"member": "25 eV", "r²SCAN": -0.46}]}, {"quantity": "the greatest kinetic energy of any of the slab's atoms, in eV", "methods_and_checks": ["Each value is from one trajectory of a neutral atom into a slab at rest, by Born–Oppenheimer dynamics in VASP in the functional that is named. In r²SCAN this method passed our check against measured scattering and trapping of noble gases on Pt and W, which doesn't test damage or sputtering."], "members": [{"member": "8 eV", "r²SCAN": 0.34}, {"member": "15 eV", "r²SCAN": 0.58}, {"member": "25 eV", "r²SCAN": 0.85}]}, {"quantity": "the potential energy at the step with the greatest force on the projectile, in eV", "methods_and_checks": ["Single points in VASP on structures from one r²SCAN trajectory for each member, counted from the slab at rest and the projectile far away. All the methods share those structures, and what an impact leaves is partly chance, so their agreement doesn't make a jump between members a trend. No such energy has been checked against a measurement."], "members": [{"member": "8 eV", "r²SCAN": 5.95, "r²SCAN+rVV10": 5.91, "PBEsol": 5.65, "RPBE": 6.29}, {"member": "15 eV", "r²SCAN": 9.97, "r²SCAN+rVV10": 9.94, "PBEsol": 9.6, "RPBE": 10.33}, {"member": "25 eV", "r²SCAN": 15.12, "r²SCAN+rVV10": 15.09, "PBEsol": 14.69, "RPBE": 15.5}], "agreement": {"margin": 0.2, "all methods": {"on_each_member's_sign": {"agree": 3, "disagree": 0}, "on_each_pair's_order": {"agree": 3, "disagree": 0}}, "r²SCAN+rVV10 against r²SCAN": {"on_each_member's_sign": {"agree": 3, "disagree": 0}, "on_each_pair's_order": {"agree": 3, "disagree": 0}, "mean_difference": -0.0333, "mean_absolute_difference_as_percent_of_the_mean_size": 0.3, "mean_absolute_difference_in_changes_between_members_as_percent_of_their_mean_size": 0.1}, "PBEsol against r²SCAN": {"on_each_member's_sign": {"agree": 3, "disagree": 0}, "on_each_pair's_order": {"agree": 3, "disagree": 0}, "mean_difference": -0.367, "mean_absolute_difference_as_percent_of_the_mean_size": 3.5, "mean_absolute_difference_in_changes_between_members_as_percent_of_their_mean_size": 1.4}, "RPBE against r²SCAN": {"on_each_member's_sign": {"agree": 3, "disagree": 0}, "on_each_pair's_order": {"agree": 3, "disagree": 0}, "mean_difference": 0.36, "mean_absolute_difference_as_percent_of_the_mean_size": 3.5, "mean_absolute_difference_in_changes_between_members_as_percent_of_their_mean_size": 0.4}}}]}